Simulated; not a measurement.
{"property": "nucleation of a metal on a surface: a small cluster, flat against heaped", "metal": "Zn", "atoms": 4, "substrate": "4H-SiC(0001), with one H on each top Si atom", "series": ["Zn clusters on 4H-SiC(0001), with one H on each top Si atom, by the number of atoms", "Clusters of 4 atoms on 4H-SiC(0001), with one H on each top Si atom, by the metal", "Clusters of 4 Zn atoms, by the substrate"], "slab": "The slab was cut from the bulk crystal, with 4 bilayers and an H-capped back. The lowest bilayer and its H are held. Its cell has 120 atoms. It ends on a hexagonally stacked bilayer, which is one of this polytype's two sorts of terrace.", "method": "Plane-wave PAW DFT, with a dipole correction, a 2×2 k-mesh and 0.03 eV of Gaussian smearing, from which the energies are extrapolated to none. r²SCAN+rVV10 (cutoff 510 eV) chose the structures. PBEsol (510 eV) and rev-vdW-DF2 (510 eV) relaxed those again wherever they give a value, with no wider search. All are on r²SCAN+rVV10's lattice. HSE06+D3(BJ) (510 eV) gives single points on r²SCAN+rVV10's structures. In the DFT code each final energy had a search for lower electronic states with collinear spins, which doesn't try every magnetic order. There is no spin–orbit, zero-point or thermal term, and no vibrations were calculated. The free atom is in each method's lowest state, which needn't be the real atom's.", "search": "The learned potentials PET-MAD-S v1.6.0 and PET-OMat-S v1.0.0 (with D3) and a third one relaxed 450 random, grown and altered starts, and any that split or came within 4.3 Å of its periodic image was dropped. r²SCAN+rVV10 at 450 eV on a 1×1 k-mesh shifted off Γ began to relax 20 of their low structures, and went on with 9, of which 4 had the full settings. A potential also chose some of the relaxations' steps, but every structure here ends on DFT's own forces (at most 0.06 eV/Å, or 0.08 in the other relaxed methods).", "definitions": "A cluster is heaped if an atom sits on top of others, or stands over 1.2 Å above one and clearly further from the slab, so an upright one counts. Any other is called flat, and can be tilted, puckered or even three-dimensional. Either may be a saddle. One under which a bond of the slab has parted counts apart, as reacted. Reactions, alloying and defects weren't searched for. But for their difference, the energies are of the lower of flat and heaped, and a positive binding is a gain.", "known_errors": "This method missed our own marks against measurements. In r²SCAN+rVV10, dimers' binding on metals had a median error of 47% (0.09 eV; always guessing the measured median gives 34%), too strong in 6 of 14, with the right sign in 10 of 11 changes over 0.1 eV. Lone atoms' binding, nearly all on metals, had a median error of 26% (0.53 eV; always guessing the measured median gives 15%), too strong in 21 of 26, with the right sign in 48 of 62 changes over 0.1 eV. Whether the flat cluster of six is the lower gave the observed wetting in 50 of 59 pairs, and wrongly said 'wets' in 9 and 'does not wet' in 0, while guessing that metals alone are wetted gets 50. No nitride, silica or passivated face was among these. A search of twice the effort from another seed, on 25 random pairs of this sort, ended over 0.1 eV lower for 8 of 129 structures and as much higher for 1 (by at most 1.2 eV, or 11% of that one's binding against free atoms). It found 6 forms that the first hadn't, and missed 3. With a denser mesh (and a metal one layer thicker) or a wider sheet, the binding per atom of 12 clusters of four against free atoms moved by at most 0.09 eV (2%). Heaped less flat moved by at most 0.11 eV (10% of its mean size), but for one case whose new search missed the lowest heap, by 2.0 eV.", "doubts": ["Some of these results are doubtful; see the notes after them."], "energies_eV": {"heaped less flat, for the whole cluster (positive if flat is lower)": {"r²SCAN+rVV10": -0.47, "PBEsol": -0.49, "rev-vdW-DF2": -0.25, "HSE06+D3(BJ)": -0.17}, "binding per atom, against lone adatoms": {"r²SCAN+rVV10": 0.35, "PBEsol": 0.38, "rev-vdW-DF2": 0.15, "HSE06+D3(BJ)": 0.13}, "binding of the last atom, against a lone adatom": {"r²SCAN+rVV10": 0.76, "PBEsol": 0.79, "rev-vdW-DF2": 0.37}, "energy per atom over the bulk metal": {"r²SCAN+rVV10": 1.25, "PBEsol": 1.16, "rev-vdW-DF2": 0.86}, "binding per atom, against free atoms": {"r²SCAN+rVV10": 0.44, "PBEsol": 0.42, "rev-vdW-DF2": 0.25, "HSE06+D3(BJ)": 0.36}, "binding against two clusters, of 2 and 2 atoms": {"r²SCAN+rVV10": 1.12, "PBEsol": 1.17, "rev-vdW-DF2": 0.52, "HSE06+D3(BJ)": 0.3}}, "agreement_on_the_sign": {"heaped less flat, for the whole cluster (positive if flat is lower)": "all 4 methods agree", "binding per atom, against lone adatoms": "all 4 methods agree"}, "structures_in_r²SCAN+rVV10": {"surface_cell_ang": [[10.65, 0.0], [-5.33, 9.22]], "flat": {"shape": "planar", "raised_atoms": 0, "distances_between_neighbours_ang": [2.63, 2.63, 2.64, 2.68], "each_atom's_nearest_in_the_slab_ang": ["H 2.75, H 2.97, H 3.04", "H 2.71, H 2.84, H 2.98", "H 2.74, H 2.93, H 3.10", "H 2.80, H 3.10"], "heights_over_the_clean_slab's_highest_atom_but_H_ang": [3.8, 3.71, 3.79, 4.0], "largest_move_of_a_slab_atom_but_H_ang": 0.01, "bader_charge_e": 0.09, "atoms'_Hirshfeld_moments_muB": [0.0, 0.0, 0.0, 0.0], "moment_of_the_cell_muB": 0.0, "highest_filled_and_lowest_empty_level_on_the_mesh_from_the_vacuum_eV": [-4.74, -3.52], "binding_within_the_cluster_lifted_off_and_frozen_eV": 0.67, "binding_of_that_frozen_cluster_to_the_slab_eV": 0.61, "distance_to_its_periodic_image_ang": 5.7, "atoms_from_its_middle_ang": ["Zn -0.02 -2.20 -0.03", "Zn -0.23 0.42 -0.12", "Zn 2.15 -0.70 -0.03", "Zn -1.90 2.49 0.17"], "nearest_slab_atoms_ang": ["H 0.67 -0.87 -2.33", "H -1.99 3.74 -2.34", "H -1.99 0.67 -2.33", "H 3.34 0.66 -2.33", "H 0.67 -3.95 -2.33", "H 0.66 2.20 -2.33", "H -1.99 -2.41 -2.33", "H 3.33 -2.41 -2.33"]}, "heaped": {"shape": "three-dimensional", "raised_atoms": 1, "distances_between_neighbours_ang": [2.58, 2.58, 2.58, 2.62, 2.62, 2.62], "each_atom's_nearest_in_the_slab_ang": ["H 4.87", "H 3.09, H 3.14, H 3.25", "H 3.07, H 3.31, H 3.46", "H 3.11, H 3.33, H 3.41"], "heights_over_the_clean_slab's_highest_atom_but_H_ang": [6.34, 4.1, 4.22, 4.23], "largest_move_of_a_slab_atom_but_H_ang": 0.01, "bader_charge_e": 0.05, "atoms'_Hirshfeld_moments_muB": [0.0, 0.0, 0.0, 0.0], "moment_of_the_cell_muB": 0.0, "highest_filled_and_lowest_empty_level_on_the_mesh_from_the_vacuum_eV": [-5.72, -3.45], "binding_within_the_cluster_lifted_off_and_frozen_eV": 1.44, "binding_of_that_frozen_cluster_to_the_slab_eV": 0.32, "distance_to_its_periodic_image_ang": 8.4, "atoms_from_its_middle_ang": ["Zn -0.04 0.08 1.62", "Zn -0.78 1.23 -0.62", "Zn 1.50 0.04 -0.50", "Zn -0.68 -1.35 -0.49"], "nearest_slab_atoms_ang": ["H 0.13 -0.14 -3.24", "H -2.53 1.40 -3.23", "H 0.12 2.93 -3.23", "H 2.78 1.40 -3.23", "H -2.53 -1.67 -3.23", "H 0.12 -3.20 -3.23", "H 2.78 -1.67 -3.23"]}}, "states_in_HSE06+D3(BJ)": {"flat": {"moment_of_the_cell_muB": 0.0, "highest_filled_and_lowest_empty_level_on_the_mesh_from_the_vacuum_eV": [-4.68, -3.25]}, "heaped": {"moment_of_the_cell_muB": 0.0, "highest_filled_and_lowest_empty_level_on_the_mesh_from_the_vacuum_eV": [-5.76, -3.21]}, "clean slab": {"band_edges_from_the_vacuum_on_a_3x3_mesh_through_Gamma_eV": [-6.5, -3.08]}, "D3's_part_of_heaped_less_flat_which_can_jump_with_coordination_eV": 0.33}, "lone_adatom": {"binding_against_the_free_atom_eV": {"r²SCAN+rVV10": 0.09, "PBEsol": 0.04, "rev-vdW-DF2": 0.09, "HSE06+D3(BJ)": 0.24}, "in_r²SCAN+rVV10": {"each_atom's_nearest_in_the_slab_ang": ["H 3.17, H 3.17, H 3.17"], "heights_over_the_clean_slab's_highest_atom_but_H_ang": [4.12], "largest_move_of_a_slab_atom_but_H_ang": 0.0, "bader_charge_e": 0.02, "atoms'_Hirshfeld_moments_muB": [0.0], "moment_of_the_cell_muB": 0.0, "highest_filled_and_lowest_empty_level_on_the_mesh_from_the_vacuum_eV": [-6.09, -3.37]}}, "free_atom's_unpaired_electrons": {"r²SCAN+rVV10": 0.0, "PBEsol": 0.0, "rev-vdW-DF2": 0.0, "HSE06+D3(BJ)": 0.0}, "bulk_metal_cohesive_energy_eV": {"r²SCAN+rVV10": 1.69, "PBEsol": 1.58, "rev-vdW-DF2": 1.1}, "clean_slab_in_r²SCAN+rVV10": {"band_edges_from_the_vacuum_on_a_3x3_mesh_through_Gamma_eV": [-6.13, -3.29]}, "other_runs": "Those of the lone adatom, the clean slab and the other references are in this pair's record of two atoms, and each smaller cluster's in its own.", "notes_on_the_results": {"doubts": ["The lone adatom is only metastable. A separate search found one that stretches or opens a bond of the surface, and is more strongly bound by 0.19 eV in r²SCAN+rVV10 (68% of its binding) and 0.16 eV in PBEsol (79% of its binding).", "With 4 Zn a learned potential gave a lower structure that came too near its periodic image, such as an endless chain, so a larger cell may hold a lower and longer shape."]}, "run_times": ["relaxations with a learned potential, and not DFT, 5 runs (124 atoms): 1 to 13 s each on one shared H100.", "search for a cluster's structures on the learned potential PET-MAD-S v1.6.0 (124 atoms): 321 s on 8 vCPUs (Intel Xeon).", "search for a cluster's structures on the learned potential PET-OMat-S v1.0.0 (124 atoms): 362 s on 8 vCPUs (Intel Xeon).", "r²SCAN+rVV10 points of a first look at a cluster, in the DFT code, 5 runs (124 atoms): 10 to 17 s each on one H100.", "r²SCAN+rVV10 points of a first look at a cluster (first steps chosen on PET-MAD-S v1.6.0, corrected to them), in the DFT code, 6 runs (124 atoms): 18 to 27 s each on one H100.", "r²SCAN+rVV10 points of a first look at a cluster (first steps chosen on PET-OMat-S v1.0.0, corrected to them), in the DFT code, 9 runs (124 atoms): 17 to 19 s each on one H100.", "r²SCAN+rVV10 points that relax a cluster, in the DFT code, 3 runs (124 atoms): 9 to 10 s each on one H100.", "r²SCAN+rVV10 points that relax a cluster (first steps chosen on PET-OMat-S v1.0.0, corrected to them), in the DFT code, 3 runs (124 atoms): 17 to 25 s each on one H100.", "r²SCAN+rVV10 points that relax a cluster (first steps chosen on PET-MAD-S v1.6.0, corrected to them), in the DFT code, 3 runs (124 atoms): 18 to 27 s each on one H100.", "r²SCAN+rVV10 points that relax a cluster, with the search for lower states (first steps chosen on PET-MAD-S v1.6.0, corrected to them), in the DFT code, 2 runs (124 atoms): 21 to 36 s each on one H100.", "r²SCAN+rVV10 points that relax a cluster, with the search for lower states (first steps chosen on PET-OMat-S v1.0.0, corrected to them), in the DFT code, 2 runs (124 atoms): 25 to 31 s each on one H100.", "PBEsol points that relax a cluster, with the search for lower states (first steps chosen on PET-MAD-S v1.6.0, corrected to them), in the DFT code (124 atoms): 24 s on one H100.", "rev-vdW-DF2 points that relax a cluster, with the search for lower states (first steps chosen on PET-MAD-S v1.6.0, corrected to them), in the DFT code (124 atoms): 33 s on one H100.", "HSE06+D3(BJ) single point of a cluster on its slab, with the search for lower states, in the DFT code, 2 runs (124 atoms): 34 s each on one H100.", "r²SCAN+rVV10 single points of a cluster lifted off its slab, with the search for lower states, in the DFT code, 2 runs (4 atoms): 9 to 11 s each on one H100.", "PBEsol points that relax a cluster, with the search for lower states (first steps chosen on PET-OMat-S v1.0.0, corrected to them), in the DFT code (124 atoms): 20 s on one H100.", "rev-vdW-DF2 points that relax a cluster, with the search for lower states (first steps chosen on PET-OMat-S v1.0.0, corrected to them), in the DFT code (124 atoms): 31 s on one H100."]}